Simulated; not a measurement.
{"formula": "V11Rh", "space_group": "Immm", "property": "Bader charges", "method": {"name": "r²SCAN, with Bader's analysis of the density", "program": "our DFT code", "known_error": "In our tests on over 100 crystals, our DFT code's and VASP's mean charges of an element differed by 0.01 e in the median, and by about 0.3 e at most, in perchlorates, where our DFT code's match a calculation with all the electrons."}, "notes": ["Sites are numbered by element in the order of the structure's list, and are given only where an element's atoms differ by 0.05 e or more.", "A Bader charge is not an oxidation state: in a salt it's usually smaller, and in an alloy it also counts how the atoms share the space.", "Our own script averages the atoms' charges, and gives any maximum of the density on a bond between two like atoms of a non-metal or metalloid to those atoms.", "Electrons between the atoms, as in an electride, count as an atom's unless the density has a maximum there."], "structure": {"cell": {"a": 4.242, "b": 5.972, "c": 12.506}, "sites": [["V", "2a", 0, 0, 0], ["V", "4h", 0, 0.2549, 0.5], ["V", "4i", 0, 0, 0.3312], ["V", "4j", 0.5, 0, 0.1648], ["V", "8l", 0, 0.2472, 0.1685], ["Rh", "2d", 0.5, 0, 0.5]], "relaxed_in": "r²SCAN", "starting_structure": "a guess, made by putting other elements into another crystal's structure, and relaxing or resizing it with learned potentials"}, "values": {"mean_charges_e": {"V": 0.17, "Rh": -1.84}, "charges_of_unlike_sites_e": {"V1": 0.16, "V2": 0.29, "V3": 0.1, "V4": 0.06, "V5": 0.19}, "mean_basin_volumes_Å3": {"V": 12.6, "Rh": 20.2}}, "ground_state": {"method": "r²SCAN", "program": "our DFT code", "energy_above_hull_meV_per_atom": 0, "magnetic_order": "none"}, "run_times": {"this_property": ["Our DFT code, r²SCAN single point with Bader charges (12 atoms, 560 k-points): 51 s on 4 vCPUs (AMD EPYC)."]}}